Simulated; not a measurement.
{"film": "amorphous Ga₂O₃", "defect": "one added Cl", "series": "Added Cl atoms in amorphous Ga₂O₃, from site to site", "method": "Plane-wave PAW DFT in our DFT code, at the one k-point (¼, ¼, ¼) and at the film's own fixed lattice. r²SCAN found the structures, with the middle of a smooth cutoff at 330 eV in the searches and then at 540 eV. HSE06, DD-PBE0 and HISS are single points at those structures, at 510 eV. DD-PBE0 has 1/ε∞ = 0.307 of exact exchange, by the film's calculated ε∞, and HISS is a double range-separated hybrid. An even number of electrons was relaxed without spin, and then tested for a lower magnetic state in r²SCAN, but not in the hybrids. \"HSE06, relaxed\" is no single point, but has each structure converged again in HSE06. At each charge DFT relaxed starting structures about the site. Where a first round of those gave a form of the wanted sort, with an even number of electrons, a learned potential proposed more. The lowest form of that sort was taken, which needn't be the lowest in the cell. Where hops were searched, it then settled, step by step, into any lower minimum that it reaches with its charge kept, either over less than 0.2 eV or, if that minimum is no hop away, by a way no higher than its lowest hop. The film wasn't annealed about it. Only the ion Cl⁻ was searched, between the film's atoms or in the place of an O that it pushes out. The first starts lay within about 3.5 Å of the chosen O, and were followed wherever they relaxed to. A hop moves the defect by over 1.5 Å, or changes which anions are bonded to each other. It keeps its charge all the way, and in r²SCAN has a barrier back of at least 0.15 eV. Ways on which the charge leaves for a band weren't aimed at, and don't count. A move of under 2.5 Å counts only if the ion both loses a metal and gains one. Changing places with an O was hardly searched. A hop may only cross the void that it's in, and leaving that can take several times as much, so the lowest doesn't show how mobile it is. A hop's barrier is r²SCAN's highest saddle over the start, with no zero-point energy or correction for images. Where it has several, those within 0.1 eV of that one were tested too, and some lower ones, as where its prefactor is large. Its rate adds the waiting time over any of them that lengthens the wait by a quarter or more in some method. An untested one may still be the slowest. A rate is along that one way, and counts no time in any minimum but the start. A hop's end may fall further. A single hop may be undone, so these aren't the activation energies of diffusion. Climbing-image nudged elastic bands (NEBs) ran towards the likeliest neighbouring minima. A saddle was sought at each hump, and any that converged was relaxed down both sides, until saddles, or NEBs with no hump, joined the two ends, or a few rounds had run. The lowest hops found are given, with each sort of end in turn. Rates are from harmonic transition-state theory with quantum modes and no thermal expansion, times Skodje and Truhlar's tunnelling factor for a parabolic barrier. A prefactor is one saddle's rate divided by exp(−barrier/kT), so it includes the zero-point energy, which the barrier leaves out. Every method's rate has r²SCAN's prefactor, in which any other mode within 15 cm⁻¹ of zero counts as 15. The modes are the whole cell's, at the lower cutoff. Structures and charges are r²SCAN's. A way that was still unjoined after a few rounds of NEBs was dropped, unless those put it under every joined hop, in which case more were run. In, Ga and Zn count as bonded to O, F or N within 2.65, 2.35 and 2.5 Å, and to Cl within 0.35 more. Two anions are bonded within 2.1 Å, or 2.3 with Cl. A metal's count of O leaves out an added O₂. Its bond to O is broken or made if it passes that length by 0.15 Å on both sides.", "film's_making": "The film is modelled by 8 cubic, periodic and stoichiometric cells of 180 atoms, with no surface and no hydrogen of their own. A learned potential cooled each from a melt, at 10 K/ps from 1,900 to 700 K, at no pressure. r²SCAN relaxed the cells to zero pressure, though a cube keeps a shear stress of about 1 GPa, and aged them: it put a vacancy (neutral, and +2) or a proton at each O, or a hydride beside each metal atom, relaxed, undid that and relaxed again, and kept any form that was over 0.04 eV lower with no O–O or metal–metal bond. A wider search can still find lower ones. A sputtered or ALD film isn't made so, and its structure may differ.", "known_errors": "At 14 sites of seven such defects in two compositions, r²SCAN's search was repeated with about twice the starts and paths. Two, of F and Cl in an O's place, found lower starts and hadn't ended. Of the others' 14 lowest barriers, eight stayed within 0.05 eV, and six fell, by 3 to 23%, so a lower hop is often missed. Converged again in cells four times as large, in r²SCAN at the lower cutoff, 13 barriers moved by 0.06 eV (root mean square; 4% of their mean), and one of them by about 20%. Another, which moves 26 atoms, didn't converge there. At the same structures, 94 r²SCAN barriers, none of them O₂'s, differed in VASP by 0.05 eV (root mean square; 4% of their mean), and the oxide ion's by 9%. Against the RPA at the same structures, 131 barriers of F, Cl, N₂ and the oxide ion differed by 8% in r²SCAN, 4% in HSE06, 5% in DD-PBE0 and 14% in HISS (root mean squares, over their mean of 1.3 eV). These defects' prefactors weren't tested, and nor was the harmonic approximation.", "lab_check": "We know of no measured barrier or rate that is surely this defect's, so these values are unchecked.", "cell": {"atoms": "Ga72 O108", "side_Å": 12.88, "film's_density_g/cm³": 5.26}, "site": "cell 2, site 148, an O that was chosen at random, apart from its cell's others", "charges": [{"charge": "−1", "start": {"it_is": "a chloride ion", "its_anions": [{"atom": "Cl", "its_metals_(and_how_many_O_each_has)": "Ga at 2.20 Å (3 O)", "Bader_charge_e": -0.65}]}, "search": "21 relaxations at neighbouring places, 25 NEBs and 4 saddles, some of which may be the same", "hops": "None with a converged saddle, and its charge and spin kept all the way, was found within about 3 eV, which doesn't show that there is none."}], "note_on_the_runs": "A run of rough relaxations has up to four, with the time of all and the steps of the longest.", "run_times": ["rough r²SCAN relaxations of a search, in our DFT code, 6 runs (181 atoms): 343 to 903 s each on 4 vCPUs (AMD EPYC, Intel Xeon).", "rough r²SCAN bands, with their saddles and descents, in our DFT code, 25 runs (181 atoms): 291 to 5,615 s each on 4 vCPUs (AMD EPYC, Intel Xeon)."]}